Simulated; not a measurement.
{"formula": "Y2CuGe2O8", "space_group": "Cm", "property": "magnetic ground state among collinear orders", "method": {"name": "r²SCAN", "program": "dft", "known_error": "On insulators without a U in our tests, it told rightly whether a magnet has a net moment or is an antiferromagnet in 124 of 135, missed measured ordered moments by 0.4 μB on average, and gave an order to 9 of 22 that really have none. Its competing phases and elements may have used one too. Put on one zero, their energies agreed within 0.13 meV per atom in nine of ten, but about one magnetic run in fifty ended in another state."}, "notes": ["The moments are spins alone, and a site's is that within a sphere whose radius is about 0.4 of its atom's shortest bond.", "A label such as O5 counts that element's sites, in the structure's order."], "caution": "Some of these results are doubtful; see the notes after them.", "structure": {"cell": {"a": 9.492, "b": 14.992, "c": 5.098, "beta": 121.46}, "sites": [["Y", "4b", 0, 0.1195, 0], ["Y", "4b", 0.002, 0.3798, 0.4851], ["Cu", "4b", 0.2073, 0.2929, 0.1825], ["Ge", "2a", 0.2443, 0, 0.7827], ["Ge", "2a", 0.7389, 0, 0.1855], ["Ge", "4b", 0.2571, 0.2108, 0.7285], ["O", "2a", 0.0705, 0, 0.8203], ["O", "2a", 0.4139, 0, 0.1601], ["O", "2a", 0.5747, 0, 0.7974], ["O", "2a", 0.9156, 0, 0.1536], ["O", "4b", 0.0846, 0.2412, 0.3608], ["O", "4b", 0.2318, 0.406, 0.3882], ["O", "4b", 0.2433, 0.0925, 0.5622], ["O", "4b", 0.2478, 0.1699, 0.0504], ["O", "4b", 0.2541, 0.3282, 0.8822], ["O", "4b", 0.4408, 0.234, 0.7353]], "relaxed_in": "r²SCAN", "starting_structure": "a guess, made by putting other elements into another crystal's structure, and relaxing or resizing it with learned potentials"}, "values": {"magnetic_order": "antiferromagnetic", "kind_of_order_is_decided_in_this_method": true, "net_moment_μB_per_formula_unit": 0.0, "site_moments_μB": {"Cu": [0.65, -0.65], "O5": [0.06, -0.06], "O6": [0.07, -0.07], "O8": [0.07, -0.07], "O9": [0.09, -0.09]}, "list_of_orders": [{"order": "the ground state's order (spins opposed in none of the Cu–Cu pairs at 4.92 Å, all at 4.99 Å, all at 5.10 Å and all at 6.21 Å)", "energy_meV_per_magnetic_atom": -3.4}, {"order": "spins opposed in none of the Cu–Cu pairs at 4.92 Å, none at 4.99 Å, none at 5.10 Å and all at 6.21 Å", "energy_meV_per_magnetic_atom": -3.4}, {"order": "spins opposed in half of the Cu–Cu pairs at 4.92 Å, half at 4.99 Å, all at 5.10 Å and all at 6.21 Å", "energy_meV_per_magnetic_atom": -3.4}, {"order": "spins opposed in all of the Cu–Cu pairs at 4.92 Å, none at 4.99 Å, all at 5.10 Å and all at 6.21 Å", "energy_meV_per_magnetic_atom": -3.3}, {"order": "parallel spins", "energy_meV_per_magnetic_atom": 0}]}, "ground_state": {"method": "r²SCAN", "program": "dft", "energy_above_hull_meV_per_atom": 9}, "notes_on_the_results": {"notes": ["By their coarse meshes of k-points, the list's energies can be several meV off.", "Spins are parallel out to 4.92 Å, and opposed in all of the Cu–Cu pairs at 4.99 Å and in all at 5.10 Å.", "This is the lowest state found from 13 collinear starts. The list's distances and energies, per Cu, are from rougher runs with fewer k-points, on the structure relaxed from parallel spins. With the full k-points, and relaxed only where that promised a gain, this state lies 3.4 meV per Cu below parallel spins. Relaxing this order promised next to no gain, so its structure is the one to which the parallel start relaxed. The list leaves out further states, from −3.1 up.", "Without a U, the gap in r²SCAN of a compound with moments on an open d shell can be several times too narrow."]}}